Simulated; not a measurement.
{"material": "amorphous Si₆₅Mg₃₅ oxide", "family": "silicate, aluminate and oxynitride glasses", "design": {"Al": 0, "Mg": 35, "Sr": 0, "La": 0, "Y": 0, "Sc": 0, "Ta": 0, "Ti": 0, "nitrogen": 0}, "nominal_atomic_percent": {"Si": 24.53, "Mg": 13.21, "O": 62.26}, "method": "One small cell of this glass, which a learned potential quenched from the melt. r²SCAN in the DFT code relaxed the atoms without spin, in a cell whose volume the potential had set, and HSE06 was run on the result. A gap lies between a cell's highest filled and lowest empty levels at Γ, so tail and defect states count. The formation energy is from the elements' crystals and O₂ and N₂ molecules, with no correction. The quench is many orders of magnitude faster than any real melt's, and the glass has no hydrogen or pores, so a deposited film may be denser or lighter. This composition may crystallise or unmix when it is really melted.", "check_against_measurements": "None of these values has been checked against measurements.", "atoms_in_the_cell": {"Mg": 11, "O": 51, "Si": 20}, "shows_crystalline_order": false, "formation_energy_ev_per_atom": -2.926, "r2scan_gap_ev": 4.733, "hse06_gap_ev": 5.846, "relaxation": {"converged": true, "steps": 5, "energy_change_ev": -0.082, "largest_force_left_ev_per_angstrom": 0.031}, "structure_from_the_learned_potential": {"cubic_cell_side_angstrom": 10.362, "positions_angstrom": {"Mg": [[1.529, 10.276, 4.614], [7.813, 9.671, 8.569], [5.172, 5.612, 1.076], [2.185, 1.237, 7.216], [8.03, 4.823, 9.154], [3.276, 7.87, 9.04], [2.593, 7.814, 1.838], [5.104, 9.966, 0.59], [5.682, 1.304, 5.767], [9.6, 2.227, 8.942], [5.748, 2.332, 2.553]], "O": [[4.797, 7.12, 10.08], [6.723, 8.972, 10.269], [4.516, 4.645, 6.794], [7.512, 5.734, 3.404], [0.06, 7.855, 8.333], [1.665, 8.521, 3.526], [5.239, 1.41, 9.707], [1.789, 7.56, 0.003], [6.688, 3.08, 6.231], [1.245, 5.987, 3.593], [0.434, 7.567, 5.744], [7.375, 3.113, 3.022], [10.023, 5.926, 10.249], [9.662, 8.463, 0.386], [3.57, 6.047, 2.283], [9.487, 7.461, 3.523], [4.607, 2.023, 4.207], [2.356, 1.087, 3.058], [4.219, 9.601, 8.947], [1.367, 9.812, 6.802], [3.398, 5.897, 4.923], [7.05, 8.355, 3.113], [5.241, 7.133, 6.189], [2.989, 6.775, 7.498], [7.032, 6.108, 10.305], [7.73, 7.371, 5.502], [8.894, 4.04, 4.918], [6.96, 7.759, 8.143], [1.222, 3.883, 0.516], [0.679, 0.172, 1.214], [8.84, 3.626, 7.659], [1.248, 2.207, 8.736], [7.403, 0.126, 4.56], [2.684, 1.694, 0.576], [5.269, 3.575, 0.98], [9.599, 4.521, 2.294], [8.567, 10.262, 2.004], [3.49, 3.512, 9.412], [3.267, 9.621, 1.371], [8.833, 1.606, 6.156], [7.003, 5.453, 7.218], [6.001, 0.356, 2.251], [9.035, 3.562, 10.271], [2.147, 1.787, 5.371], [4.16, 1.333, 7.203], [6.05, 3.701, 8.784], [2.716, 3.746, 3.511], [9.085, 0.439, 9.714], [6.418, 0.272, 7.528], [10.019, 10.283, 4.43], [9.079, 9.471, 6.754]], "Si": [[5.971, 4.181, 7.223], [3.921, 6.156, 6.404], [0.221, 8.679, 6.919], [6.373, 7.482, 9.754], [8.346, 4.292, 3.353], [2.231, 0.481, 1.536], [8.855, 0.161, 5.432], [2.999, 2.246, 4.097], [6.746, 7.0, 6.702], [9.55, 10.056, 0.735], [4.981, 3.029, 9.866], [10.064, 4.479, 0.733], [7.942, 7.224, 3.869], [7.262, 9.975, 2.925], [0.246, 7.436, 9.921], [8.412, 3.162, 6.193], [4.996, 0.478, 8.293], [2.093, 2.851, 9.966], [2.769, 5.38, 3.547], [0.632, 7.418, 4.122]]}}, "structure_relaxed_by_dft": {"cubic_cell_side_angstrom": 10.362, "positions_angstrom": {"Mg": [[1.505, 10.296, 4.605], [7.812, 9.674, 8.562], [5.11, 5.599, 1.034], [2.166, 1.271, 7.216], [8.011, 4.789, 9.134], [3.279, 7.847, 9.037], [2.58, 7.837, 1.846], [5.098, 9.935, 0.572], [5.678, 1.306, 5.768], [9.608, 2.228, 8.967], [5.787, 2.308, 2.548]], "O": [[4.81, 7.144, 10.101], [6.737, 8.968, 10.261], [4.504, 4.623, 6.779], [7.514, 5.726, 3.404], [0.052, 7.908, 8.357], [1.675, 8.52, 3.545], [5.233, 1.393, 9.716], [1.796, 7.573, 0.008], [6.69, 3.076, 6.221], [1.246, 5.989, 3.613], [0.453, 7.591, 5.763], [7.416, 3.091, 3.004], [10.028, 5.939, 10.248], [9.668, 8.459, 0.423], [3.551, 6.057, 2.277], [9.502, 7.45, 3.547], [4.616, 2.015, 4.19], [2.361, 1.095, 3.043], [4.23, 9.583, 8.946], [1.343, 9.849, 6.803], [3.403, 5.934, 4.918], [7.077, 8.347, 3.11], [5.223, 7.115, 6.255], [2.956, 6.732, 7.519], [7.033, 6.089, 10.271], [7.715, 7.348, 5.509], [8.892, 4.053, 4.923], [6.976, 7.759, 8.142], [1.219, 3.905, 0.52], [0.687, 0.193, 1.178], [8.855, 3.603, 7.663], [1.243, 2.233, 8.751], [7.395, 0.137, 4.548], [2.704, 1.718, 0.568], [5.29, 3.561, 0.975], [9.603, 4.55, 2.29], [8.569, 10.277, 1.995], [3.495, 3.526, 9.413], [3.265, 9.636, 1.355], [8.848, 1.611, 6.129], [6.99, 5.43, 7.233], [5.999, 0.327, 2.245], [9.035, 3.569, 10.279], [2.151, 1.776, 5.355], [4.151, 1.324, 7.207], [6.036, 3.675, 8.768], [2.754, 3.759, 3.515], [9.086, 0.43, 9.707], [6.407, 0.273, 7.538], [10.007, 10.245, 4.421], [9.053, 9.483, 6.753]], "Si": [[5.95, 4.161, 7.21], [3.899, 6.141, 6.423], [0.215, 8.705, 6.927], [6.385, 7.477, 9.759], [8.36, 4.289, 3.35], [2.234, 0.501, 1.521], [8.849, 0.157, 5.412], [3.008, 2.25, 4.089], [6.738, 6.981, 6.724], [9.556, 10.057, 0.732], [4.977, 3.007, 9.865], [10.059, 4.494, 0.73], [7.953, 7.212, 3.881], [7.275, 9.97, 2.916], [0.254, 7.451, 9.935], [8.418, 3.165, 6.188], [4.981, 0.466, 8.289], [2.092, 2.878, 9.969], [2.765, 5.389, 3.549], [0.647, 7.423, 4.149]]}}, "run_times": ["a learned potential's quench at 7 K/ps in LAMMPS, 4 melts to a run, 4 runs (400 atoms): 3,318 to 5,783 s each on 4 vCPUs (AMD EPYC, Intel Xeon).", "a learned potential's quench of 6 small cells in LAMMPS (82 atoms): 299 s on 4 vCPUs (AMD EPYC).", "r²SCAN relaxation, 6 runs (80 to 82 atoms): 14 to 59 s each on 16 vCPUs (AMD EPYC, Intel Xeon).", "r²SCAN single point, 6 runs (80 to 82 atoms): 4 to 10 s each on 16 vCPUs (AMD EPYC).", "HSE06 single point, 6 runs (80 to 82 atoms): 12 to 22 s each on 16 vCPUs (AMD EPYC)."]}